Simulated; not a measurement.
{"series": "Selective deposition: each precursor on a layer of iPrOH [isopropanol] on amorphous HfO₂ with 6.7 OH per nm²", "what_changes": "the precursor", "about": "These values are gathered from the members' own records, and the series may have further members that aren't given here. A pair of members is compared in the methods that have both. The methods disagree on it if two put it in opposite orders, each by more than any stated margin, and it's otherwise too close to tell if one is within that margin. Signs are counted likewise. A percentage is null where the mean size is within the margin. Agreement between methods doesn't show that they're right.", "quantities": [{"quantity": "the whole precursor's adsorption energy on the full layer, in eV", "methods_and_checks": ["Plane-wave PAW DFT on slabs in the DFT code. Learned potentials proposed the structures, r²SCAN+rVV10 converged them, and any other method is a single point on those. Energies have no zero-point terms. Each member has the fastest of its searched reactions, by transition-state theory at 250 °C and 10 Pa, so the sort can change along the series. A product can fall back until its by-product leaves, or until a further step uses it up, which is assumed to take a second. An H atom that splits off an arriving molecule on a metal is assumed not to return. The layer is one packing in a small periodic cell, on an ideal slab, and a missing molecule repeats in every cell. A real layer has a range of gaps, and boundaries and dirt, and can spread aside to make room. A co-reactant can also change it, as by hydrolysing a silane's remaining ligands. So these numbers don't say whether a real film grows. No barrier in a layer has been checked against a measurement. Forty cases on layers were searched again, from another seed and with twice the effort. In r²SCAN+rVV10, 76 bound states moved by 0.06 eV on average (5% of the binding), and three were lower by 0.2 to 0.9 eV. 126 reactions' tops moved by 0.15 eV (13% of their mean distance from the gas's level): 12 were lower by 0.2 to 1.3 eV, and 14 higher by 0.2 to 1.0. So the fastest rate at 250 °C moved over a hundredfold on 17 of 75 faces. Both searches share their potentials and their rules for sites, and can miss the same path. These are calculated steps on ideal slabs, and no forecast of whether or where a film grows, even where the methods agree. A rule that we built on such steps called 22 of 50 published cases of selective deposition rightly (44%), where always saying “no selectivity” gets 25."], "members": [{"member": "Hf(NMe₂)₄ [tetrakis(dimethylamido)hafnium]", "r²SCAN+rVV10": -0.74, "rev-vdW-DF2": -0.63, "optB88-vdW": -1.0, "HSE06-D3(BJ)": -0.77, "ωB97M-V": -0.85}, {"member": "HfCl₄ [hafnium tetrachloride]", "r²SCAN+rVV10": -0.45, "rev-vdW-DF2": -0.4, "optB88-vdW": -0.61, "HSE06-D3(BJ)": -0.58, "ωB97M-V": -0.52}]}, {"quantity": "the energy of the fastest reaction's top on the full layer, from the reactants, in eV"}, {"quantity": "the whole precursor's adsorption energy on the layer with one molecule missing, in eV", "methods_and_checks": ["Plane-wave PAW DFT on slabs in the DFT code. Learned potentials proposed the structures, r²SCAN+rVV10 converged them, and any other method is a single point on those. Energies have no zero-point terms. Each member has the fastest of its searched reactions, by transition-state theory at 250 °C and 10 Pa, so the sort can change along the series. A product can fall back until its by-product leaves, or until a further step uses it up, which is assumed to take a second. An H atom that splits off an arriving molecule on a metal is assumed not to return. The layer is one packing in a small periodic cell, on an ideal slab, and a missing molecule repeats in every cell. A real layer has a range of gaps, and boundaries and dirt, and can spread aside to make room. A co-reactant can also change it, as by hydrolysing a silane's remaining ligands. So these numbers don't say whether a real film grows. No barrier in a layer has been checked against a measurement. Forty cases on layers were searched again, from another seed and with twice the effort. In r²SCAN+rVV10, 76 bound states moved by 0.06 eV on average (5% of the binding), and three were lower by 0.2 to 0.9 eV. 126 reactions' tops moved by 0.15 eV (13% of their mean distance from the gas's level): 12 were lower by 0.2 to 1.3 eV, and 14 higher by 0.2 to 1.0. So the fastest rate at 250 °C moved over a hundredfold on 17 of 75 faces. Both searches share their potentials and their rules for sites, and can miss the same path. These are calculated steps on ideal slabs, and no forecast of whether or where a film grows, even where the methods agree. A rule that we built on such steps called 22 of 50 published cases of selective deposition rightly (44%), where always saying “no selectivity” gets 25."], "members": [{"member": "Hf(NMe₂)₄ [tetrakis(dimethylamido)hafnium]", "r²SCAN+rVV10": -0.73, "rev-vdW-DF2": -0.62, "optB88-vdW": -0.94, "HSE06-D3(BJ)": -0.75, "ωB97M-V": -0.81}, {"member": "HfCl₄ [hafnium tetrachloride]", "r²SCAN+rVV10": -0.42, "rev-vdW-DF2": -0.37, "optB88-vdW": -0.57, "HSE06-D3(BJ)": -0.53, "ωB97M-V": -0.47}]}, {"quantity": "the energy of the fastest reaction's top on the layer with one molecule missing, from the reactants, in eV"}]}